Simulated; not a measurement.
{"series": "Adsorption of CH4 on bare TiO₂ and SrTiO₃", "what_changes": "the form and face", "about": "These values are gathered from the members' own records, and the series may have further members that aren't given here. A pair of members is compared in the methods that have both. The methods disagree on it if two put it in opposite orders, each by more than any stated margin, and it's otherwise too close to tell if one is within that margin. Signs are counted likewise. A percentage is null where the mean size is within the margin. Agreement between methods doesn't show that they're right.", "quantities": [{"quantity": "adsorption energy, in eV", "methods_and_checks": ["Plane-wave PAW DFT, with one adsorbate in a periodic slab's cell. A learned potential proposed the poses, r²SCAN+rVV10 relaxed the best, and the other functionals took its lowest structure, which they relaxed again on metals and left as it was elsewhere, so another form may be lower in them. Each value is for the lowest structure found in which the adsorbate stays whole, counted from the clean slab and the free adsorbate, and is negative for binding. A member that reacted in every start, or in effect in its lowest structure, is missing. Reactions weren't searched for and no barrier was calculated, so a member with no remark on a lower product may be only metastable too. Members can also differ in their cell, as each one's coverage shows, and unlike surfaces in their slab's thickness and in how fully they're ended."], "members": [{"member": "bare rutile TiO₂(110)", "note": "0.9 per nm²; C partly bonded to the surface's Ti at 3.02 Å", "r²SCAN+rVV10": -0.3, "rev-vdW-DF2": -0.23, "RPBE-D3": -0.3, "HSE06-D3": -0.33, "ωB97M-V": -0.32}, {"member": "bare anatase TiO₂(101)", "note": "0.9 per nm²; H partly bonded to the surface's Ti at 2.60 Å", "r²SCAN+rVV10": -0.25, "rev-vdW-DF2": -0.19, "RPBE-D3": -0.25, "HSE06-D3": -0.27, "ωB97M-V": -0.26}, {"member": "bare anatase TiO₂(001)", "note": "0.8 per nm²; no bond to the surface; counted from a metastable form of the clean slab", "r²SCAN+rVV10": -0.21, "rev-vdW-DF2": -0.14, "RPBE-D3": -0.23, "HSE06-D3": -0.23, "ωB97M-V": -0.21}, {"member": "bare tetragonal SrTiO₃(001), TiO₂-ended", "note": "0.8 per nm²; C partly bonded to the surface's Ti at 2.84 Å", "r²SCAN+rVV10": -0.26, "rev-vdW-DF2": -0.19, "RPBE-D3": -0.2, "HSE06-D3": -0.29, "ωB97M-V": -0.26}, {"member": "bare tetragonal SrTiO₃(001), SrO-ended", "note": "0.8 per nm²; C bonded to the surface's Sr at 3.10 Å", "r²SCAN+rVV10": -0.24, "rev-vdW-DF2": -0.19, "RPBE-D3": -0.24, "HSE06-D3": -0.29, "ωB97M-V": -0.24}], "agreement": {"margin": 0.05, "all methods": {"on_each_member's_sign": {"agree": 5, "disagree": 0}, "on_each_pair's_order": {"agree": 1, "disagree": 0, "too_close_to_tell": 9}}, "rev-vdW-DF2 against r²SCAN+rVV10": {"on_each_member's_sign": {"agree": 5, "disagree": 0}, "on_each_pair's_order": {"agree": 1, "disagree": 0, "too_close_to_tell": 9}, "mean_difference": 0.064, "mean_absolute_difference_as_percent_of_the_mean_size": 25.4, "mean_absolute_difference_in_changes_between_members_as_percent_of_their_mean_size": null}, "RPBE-D3 against r²SCAN+rVV10": {"on_each_member's_sign": {"agree": 5, "disagree": 0}, "on_each_pair's_order": {"agree": 2, "disagree": 0, "too_close_to_tell": 8}, "mean_difference": 0.008, "mean_absolute_difference_as_percent_of_the_mean_size": 6.3, "mean_absolute_difference_in_changes_between_members_as_percent_of_their_mean_size": null}, "HSE06-D3 against r²SCAN+rVV10": {"on_each_member's_sign": {"agree": 5, "disagree": 0}, "on_each_pair's_order": {"agree": 1, "disagree": 0, "too_close_to_tell": 9}, "mean_difference": -0.03, "mean_absolute_difference_as_percent_of_the_mean_size": 11.9, "mean_absolute_difference_in_changes_between_members_as_percent_of_their_mean_size": null}, "ωB97M-V against r²SCAN+rVV10": {"on_each_member's_sign": {"agree": 5, "disagree": 0}, "on_each_pair's_order": {"agree": 2, "disagree": 0, "too_close_to_tell": 8}, "mean_difference": -0.006, "mean_absolute_difference_as_percent_of_the_mean_size": 2.4, "mean_absolute_difference_in_changes_between_members_as_percent_of_their_mean_size": null}}}]}